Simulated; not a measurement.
{"formula": "Ba3P3N7", "space_group": "P2/c", "property": "infrared spectrum", "method": {"name": "r²SCAN, from the harmonic vibrations at Γ and the Born charges", "program": "dft", "known_error": "In our tests of r²SCAN on 200 measured infrared and Raman lines of 41 crystals, half of the frequencies were within 1.6% and nine in ten within 7%, soft ones worst, but no intensity was compared with a measurement."}, "notes": ["By symmetry, the optical modes are 18Ag + 21Bg, seen in Raman spectra alone; and 17Au + 19Bu, seen in infrared spectra alone.", "Only a few kinds of bond are examined in naming a mode's motion, so it may also stretch others.", "The lines are at their harmonic, transverse frequencies. Stability away from Γ wasn't calculated. Intensities are areas, averaged over directions and for a mole of the formula as it's written. A relative one has the largest as 100, and is null where symmetry forbids the line. Brackets give the direction of the field that is absorbed. Only the main shares of the kinetic energy are given.", "The remaining notes are on the crystal's structure and ground state.", "The gap in r²SCAN is typically 20 to 30% too narrow, by our tests."], "caution": "Some of these results are doubtful; see the notes after them.", "values": {"infrared_active_lines": 36, "strongest_line_cm-1": 880, "its_intensity_km_per_mol": 3032, "total_intensity_km_per_mol": 15852, "highest_polar_longitudinal_frequency_cm-1": 1150, "lines": [{"frequency_cm-1": 73, "symmetry": "Ag", "relative_intensity": null, "raman_active": true, "kinetic_energy": "Ba 100%"}, {"frequency_cm-1": 80, "symmetry": "Bg", "relative_intensity": null, "raman_active": true, "kinetic_energy": "Ba 85%"}, {"frequency_cm-1": 82, "symmetry": "Bu (⊥ b)", "relative_intensity": 0, "raman_active": false, "kinetic_energy": "Ba 98%"}, {"frequency_cm-1": 84, "symmetry": "Ag", "relative_intensity": null, "raman_active": true, "kinetic_energy": "Ba 99%"}, {"frequency_cm-1": 90, "symmetry": "Au (∥ b)", "relative_intensity": 2, "raman_active": false, "kinetic_energy": "Ba 90%"}, {"frequency_cm-1": 92, "symmetry": "Bg", "relative_intensity": null, "raman_active": true, "kinetic_energy": "Ba 97%"}, {"frequency_cm-1": 96, "symmetry": "Bg", "relative_intensity": null, "raman_active": true, "kinetic_energy": "Ba 98%"}, {"frequency_cm-1": 97, "symmetry": "Bu (⊥ b)", "relative_intensity": 0, "raman_active": false, "kinetic_energy": "Ba 96%"}, {"frequency_cm-1": 101, "symmetry": "Bu (⊥ b)", "relative_intensity": 0, "raman_active": false, "kinetic_energy": "Ba 96%"}, {"frequency_cm-1": 112, "symmetry": "Ag", "relative_intensity": null, "raman_active": true, "kinetic_energy": "Ba 99%"}, {"frequency_cm-1": 112, "symmetry": "Au (∥ b)", "relative_intensity": 0, "raman_active": false, "kinetic_energy": "Ba 94%"}, {"frequency_cm-1": 117, "symmetry": "Bg", "relative_intensity": null, "raman_active": true, "kinetic_energy": "Ba 91%"}, {"frequency_cm-1": 121, "symmetry": "Au (∥ b)", "relative_intensity": 0, "raman_active": false, "kinetic_energy": "Ba 97%"}, {"frequency_cm-1": 129, "symmetry": "Bg", "relative_intensity": null, "raman_active": true, "kinetic_energy": "Ba 92%"}, {"frequency_cm-1": 135, "symmetry": "Ag", "relative_intensity": null, "raman_active": true, "kinetic_energy": "Ba 99%"}, {"frequency_cm-1": 142, "symmetry": "Bu (⊥ b)", "relative_intensity": 14, "raman_active": false, "kinetic_energy": "N 34%, Ba 34%, P 32%"}, {"frequency_cm-1": 161, "symmetry": "Au (∥ b)", "relative_intensity": 16, "raman_active": false, "kinetic_energy": "Ba 48%, N 29%, P 22%"}, {"frequency_cm-1": 169, "symmetry": "Bu (⊥ b)", "relative_intensity": 18, "raman_active": false, "kinetic_energy": "N 44%, Ba 28%, P 28%"}, {"frequency_cm-1": 178, "symmetry": "Bg", "relative_intensity": null, "raman_active": true, "kinetic_energy": "N 62%, P 23%"}, {"frequency_cm-1": 199, "symmetry": "Bg", "relative_intensity": null, "raman_active": true, "kinetic_energy": "N 61%, P 28%"}, {"frequency_cm-1": 210, "symmetry": "Ag", "relative_intensity": null, "raman_active": true, "kinetic_energy": "N 67%, P 31%"}, {"frequency_cm-1": 222, "symmetry": "Bu (⊥ b)", "relative_intensity": 6, "raman_active": false, "kinetic_energy": "N 72%, P 21%"}, {"frequency_cm-1": 239, "symmetry": "Bg", "relative_intensity": null, "raman_active": true, "kinetic_energy": "N 60%, P 34%"}, {"frequency_cm-1": 257, "symmetry": "Au (∥ b)", "relative_intensity": 0, "raman_active": false, "kinetic_energy": "N 86%"}, {"frequency_cm-1": 260, "symmetry": "Bg", "relative_intensity": null, "raman_active": true, "kinetic_energy": "N 75%, P 20%"}, {"frequency_cm-1": 267, "symmetry": "Bu (⊥ b)", "relative_intensity": 2, "raman_active": false, "kinetic_energy": "N 91%"}, {"frequency_cm-1": 307, "symmetry": "Ag", "relative_intensity": null, "raman_active": true, "kinetic_energy": "N 71%, P 29%"}, {"frequency_cm-1": 317, "symmetry": "Ag", "relative_intensity": null, "raman_active": true, "kinetic_energy": "N 85%"}, {"frequency_cm-1": 329, "symmetry": "Bg", "relative_intensity": null, "raman_active": true, "kinetic_energy": "N 76%, P 23%"}, {"frequency_cm-1": 330, "symmetry": "Au (∥ b)", "relative_intensity": 2, "raman_active": false, "kinetic_energy": "N 89%"}, {"frequency_cm-1": 351, "symmetry": "Bg", "relative_intensity": null, "raman_active": true, "kinetic_energy": "N 65%, P 34%"}, {"frequency_cm-1": 355, "symmetry": "Bu (⊥ b)", "relative_intensity": 0, "raman_active": false, "kinetic_energy": "N 82%, P 18%"}, {"frequency_cm-1": 357, "symmetry": "Au (∥ b)", "relative_intensity": 4, "raman_active": false, "kinetic_energy": "N 80%, P 20%"}, {"frequency_cm-1": 357, "symmetry": "Ag", "relative_intensity": null, "raman_active": true, "kinetic_energy": "N 78%, P 22%"}, {"frequency_cm-1": 375, "symmetry": "Au (∥ b)", "relative_intensity": 1, "raman_active": false, "kinetic_energy": "N 84%, P 16%"}, {"frequency_cm-1": 394, "symmetry": "Bu (⊥ b)", "relative_intensity": 0, "raman_active": false, "kinetic_energy": "N 83%, P 16%"}, {"frequency_cm-1": 401, "symmetry": "Ag", "relative_intensity": null, "raman_active": true, "kinetic_energy": "N 86%"}, {"frequency_cm-1": 434, "symmetry": "Au (∥ b)", "relative_intensity": 0, "raman_active": false, "kinetic_energy": "N 81%, P 18%"}, {"frequency_cm-1": 438, "symmetry": "Bg", "relative_intensity": null, "raman_active": true, "kinetic_energy": "N 74%, P 26%"}, {"frequency_cm-1": 441, "symmetry": "Ag", "relative_intensity": null, "raman_active": true, "kinetic_energy": "N 57%, P 43%"}, {"frequency_cm-1": 444, "symmetry": "Bu (⊥ b)", "relative_intensity": 3, "raman_active": false, "kinetic_energy": "N 78%, P 22%"}, {"frequency_cm-1": 466, "symmetry": "Bg", "relative_intensity": null, "raman_active": true, "kinetic_energy": "N 64%, P 36%"}, {"frequency_cm-1": 475, "symmetry": "Bu (⊥ b)", "relative_intensity": 32, "raman_active": false, "kinetic_energy": "N 52%, P 48%"}, {"frequency_cm-1": 501, "symmetry": "Ag", "relative_intensity": null, "raman_active": true, "kinetic_energy": "N 64%, P 36%"}, {"frequency_cm-1": 502, "symmetry": "Bu (⊥ b)", "relative_intensity": 21, "raman_active": false, "kinetic_energy": "N 67%, P 32%"}, {"frequency_cm-1": 507, "symmetry": "Au (∥ b)", "relative_intensity": 0, "raman_active": false, "kinetic_energy": "N 57%, P 43%"}, {"frequency_cm-1": 515, "symmetry": "Bg", "relative_intensity": null, "raman_active": true, "kinetic_energy": "N 53%, P 47%"}, {"frequency_cm-1": 524, "symmetry": "Ag", "relative_intensity": null, "raman_active": true, "kinetic_energy": "N 66%, P 34%"}, {"frequency_cm-1": 575, "symmetry": "Bu (⊥ b)", "relative_intensity": 0, "raman_active": false, "kinetic_energy": "N 63%, P 37%"}, {"frequency_cm-1": 591, "symmetry": "Bg", "relative_intensity": null, "raman_active": true, "kinetic_energy": "N 92%"}, {"frequency_cm-1": 608, "symmetry": "Au (∥ b)", "relative_intensity": 0, "raman_active": false, "kinetic_energy": "P 63%, N 37%"}, {"frequency_cm-1": 653, "symmetry": "Bg", "relative_intensity": null, "raman_active": true, "kinetic_energy": "P 64%, N 36%"}, {"frequency_cm-1": 657, "symmetry": "Bu (⊥ b)", "relative_intensity": 26, "raman_active": false, "kinetic_energy": "P 61%, N 39%", "motion": "stretches P–N"}, {"frequency_cm-1": 665, "symmetry": "Au (∥ b)", "relative_intensity": 5, "raman_active": false, "kinetic_energy": "N 93%"}, {"frequency_cm-1": 666, "symmetry": "Ag", "relative_intensity": null, "raman_active": true, "kinetic_energy": "N 95%"}, {"frequency_cm-1": 701, "symmetry": "Au (∥ b)", "relative_intensity": 33, "raman_active": false, "kinetic_energy": "N 69%, P 31%"}, {"frequency_cm-1": 730, "symmetry": "Ag", "relative_intensity": null, "raman_active": true, "kinetic_energy": "P 56%, N 44%"}, {"frequency_cm-1": 771, "symmetry": "Au (∥ b)", "relative_intensity": 5, "raman_active": false, "kinetic_energy": "P 66%, N 34%", "motion": "stretches P–N"}, {"frequency_cm-1": 772, "symmetry": "Bu (⊥ b)", "relative_intensity": 33, "raman_active": false, "kinetic_energy": "P 58%, N 41%", "motion": "stretches P–N"}, {"frequency_cm-1": 794, "symmetry": "Bg", "relative_intensity": null, "raman_active": true, "kinetic_energy": "P 59%, N 41%", "motion": "stretches P–N"}, {"frequency_cm-1": 817, "symmetry": "Ag", "relative_intensity": null, "raman_active": true, "kinetic_energy": "P 54%, N 46%", "motion": "stretches P–N"}, {"frequency_cm-1": 880, "symmetry": "Bu (⊥ b)", "relative_intensity": 100, "raman_active": false, "kinetic_energy": "N 79%, P 21%", "motion": "stretches P–N"}, {"frequency_cm-1": 884, "symmetry": "Bg", "relative_intensity": null, "raman_active": true, "kinetic_energy": "N 81%, P 19%", "motion": "stretches P–N"}, {"frequency_cm-1": 959, "symmetry": "Ag", "relative_intensity": null, "raman_active": true, "kinetic_energy": "N 80%, P 20%", "motion": "stretches P–N"}, {"frequency_cm-1": 962, "symmetry": "Au (∥ b)", "relative_intensity": 31, "raman_active": false, "kinetic_energy": "N 72%, P 28%", "motion": "stretches P–N"}, {"frequency_cm-1": 967, "symmetry": "Bu (⊥ b)", "relative_intensity": 84, "raman_active": false, "kinetic_energy": "N 66%, P 34%", "motion": "stretches P–N"}, {"frequency_cm-1": 972, "symmetry": "Bg", "relative_intensity": null, "raman_active": true, "kinetic_energy": "N 66%, P 34%", "motion": "stretches P–N"}, {"frequency_cm-1": 997, "symmetry": "Bu (⊥ b)", "relative_intensity": 0, "raman_active": false, "kinetic_energy": "N 85%, P 15%", "motion": "stretches P–N"}, {"frequency_cm-1": 1006, "symmetry": "Bg", "relative_intensity": null, "raman_active": true, "kinetic_energy": "N 86%", "motion": "stretches P–N"}, {"frequency_cm-1": 1013, "symmetry": "Ag", "relative_intensity": null, "raman_active": true, "kinetic_energy": "N 71%, P 29%", "motion": "stretches P–N"}, {"frequency_cm-1": 1033, "symmetry": "Au (∥ b)", "relative_intensity": 0, "raman_active": false, "kinetic_energy": "N 79%, P 21%", "motion": "stretches P–N"}, {"frequency_cm-1": 1063, "symmetry": "Bg", "relative_intensity": null, "raman_active": true, "kinetic_energy": "N 85%, P 15%", "motion": "stretches P–N"}, {"frequency_cm-1": 1064, "symmetry": "Ag", "relative_intensity": null, "raman_active": true, "kinetic_energy": "N 88%", "motion": "stretches P–N"}, {"frequency_cm-1": 1068, "symmetry": "Bu (⊥ b)", "relative_intensity": 35, "raman_active": false, "kinetic_energy": "N 86%", "motion": "stretches P–N"}, {"frequency_cm-1": 1102, "symmetry": "Au (∥ b)", "relative_intensity": 45, "raman_active": false, "kinetic_energy": "N 84%, P 16%", "motion": "stretches P–N"}]}, "structure": {"cell": {"a": 7.162, "b": 7.83, "c": 7.214, "beta": 104.29}, "sites": [["Ba", "2e", 0, 0.0386, 0.25], ["Ba", "4g", 0.2387, 0.394, 0.9589], ["P", "2f", 0.5, 0.1202, 0.25], ["P", "4g", 0.3332, 0.2017, 0.577], ["N", "2f", 0.5, 0.7082, 0.25], ["N", "4g", 0.1244, 0.2772, 0.5696], ["N", "4g", 0.3342, 0.0075, 0.1059], ["N", "4g", 0.3899, 0.2509, 0.3693]], "relaxed_in": "r²SCAN", "starting_structure": "a guess, made by putting other elements into another crystal's structure, and relaxing or resizing it with learned potentials"}, "ground_state": {"method": "r²SCAN", "program": "dft", "energy_above_hull_meV_per_atom": 0, "magnetic_order": "none"}, "notes_on_the_results": {"notes": ["The second strongest line, at 967 cm⁻¹, is 84% as strong as the strongest, so a small error could make them change places.", "The Born charges, as means over directions and each element's atoms, are 2.75 for Ba, 3.55 for P and −2.70 for N. A line's dipole needn't follow from the mean Born charges, since their principal values run from 2.23 to 3.20 for Ba, from 2.83 to 4.18 for P and from −4.17 to −1.82 for N."]}, "run_times": {"this_property": ["r²SCAN DFPT Γ-point phonons, permittivity and Born charges with their ground state (26 atoms, 30 k-points, further k-points of its own for the field's response): 95 s on 16 vCPUs (Intel Xeon)."]}}